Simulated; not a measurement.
{"formula": "Ra3Si6O12N2", "space_group": "P-3", "property": "Bader charges", "method": {"name": "r²SCAN, with Bader's analysis of the density", "program": "our DFT code", "known_error": "In our tests on over 100 crystals, our DFT code's and VASP's mean charges of an element differed by 0.01 e in the median, and by about 0.3 e at most, in perchlorates, where our DFT code's match a calculation with all the electrons."}, "notes": ["Sites are numbered by element in the order of the structure's list, and are given only where an element's atoms differ by 0.05 e or more.", "A Bader charge is not an oxidation state: in a salt it's usually smaller, and in an alloy it also counts how the atoms share the space.", "Our own script averages the atoms' charges, and gives any maximum of the density on a bond between two like atoms of a non-metal or metalloid to those atoms.", "The values leave out spin–orbit coupling.", "The remaining notes are on the crystal's structure and ground state.", "Nearly all the compounds of Ra from which the hull is built are copies of like elements' compounds, so a missing competing phase is likelier than usual.", "The gap in r²SCAN is typically 20 to 30% too narrow, by our tests."], "structure": {"cell": {"a": 7.58, "c": 6.658}, "sites": [["Ra", "1a", 0, 0, 0], ["Ra", "2d", "1/3", "2/3", 0.1028], ["Si", "6g", 0.1728, 0.4081, 0.6068], ["O", "6g", 0.0139, 0.3181, 0.4147], ["O", "6g", 0.0657, 0.3628, 0.8204], ["N", "2d", "1/3", "2/3", 0.5622]], "relaxed_in": "r²SCAN", "starting_structure": "a guess, made by putting other elements into another crystal's structure, with its cell estimated from like compounds, by learned potentials and a fit to DFT's volumes"}, "values": {"mean_charges_e": {"Ra": 1.7, "Si": 3.29, "O": -1.67, "N": -2.41}, "charges_of_unlike_sites_e": {"O1": -1.7, "O2": -1.64}, "mean_basin_volumes_Å3": {"Ra": 28.2, "Si": 2.9, "O": 16.6, "N": 15.2}}, "ground_state": {"method": "r²SCAN", "program": "our DFT code", "energy_above_hull_meV_per_atom": 0, "magnetic_order": "none"}, "run_times": {"this_property": ["Our DFT code, r²SCAN single point with Bader charges (23 atoms, 150 k-points): 19 s on 16 vCPUs (Intel Xeon)."]}}